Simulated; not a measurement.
{"formula": "FrNaH2", "space_group": "P4/nmm", "property": "Bader charges", "method": {"name": "r²SCAN, with Bader's analysis of the density", "program": "our DFT code", "known_error": "In our tests on over 100 crystals, our DFT code's and VASP's mean charges of an element differed by 0.01 e in the median, and by about 0.3 e at most, in perchlorates, where our DFT code's match a calculation with all the electrons."}, "notes": ["A Bader charge is not an oxidation state: in a salt it's usually smaller, and in an alloy it also counts how the atoms share the space.", "Our own script averages the atoms' charges, and gives any maximum of the density on a bond between two like atoms of a non-metal or metalloid to those atoms.", "The values leave out spin–orbit coupling.", "The remaining notes are on the crystal's structure and ground state.", "Nearly all the compounds of Fr from which the hull is built are copies of like elements' compounds, so a missing competing phase is likelier than usual.", "The gap in r²SCAN is typically 20 to 30% too narrow, by our tests."], "values": {"mean_charges_e": {"Fr": 0.75, "Na": 0.83, "H": -0.79}, "mean_basin_volumes_Å3": {"Fr": 45.6, "Na": 10.2, "H": 18.9}}, "structure": {"origin_choice": 2, "cell": {"a": 4.552, "c": 9.042}, "sites": [["Fr", "2c", 0.25, 0.25, 0.3192], ["Na", "2c", 0.25, 0.25, 0.9213], ["H", "2a", 0.75, 0.25, 0], ["H", "2c", 0.25, 0.25, 0.6714]], "relaxed_in": "r²SCAN", "starting_structure": "a guess, made by putting other elements into another crystal's structure, with its cell estimated from like compounds, by learned potentials and a fit to DFT's volumes"}, "ground_state": {"method": "r²SCAN", "program": "our DFT code", "energy_above_hull_meV_per_atom": 3, "magnetic_order": "none"}, "run_times": {"this_property": ["Our DFT code, r²SCAN single point with Bader charges (8 atoms, 192 k-points): 16 s on 4 vCPUs (Intel Xeon)."]}}